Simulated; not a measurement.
{"formula": "Eu3P3N7", "space_group": "P2/c", "property": "relaxed structure and formation energy", "method": {"name": "r²SCAN", "program": "dft", "known_error": "On compounds other than oxides and halides in our tests, it missed measured formation enthalpies by 0.06 eV per atom and volumes by 1.6% on average. Its competing phases and elements may have used any of our builds. Put on one zero, their energies agreed within 0.13 meV per atom in nine of ten, but about one magnetic run in fifty ended in another state."}, "notes": ["A learned potential took the relaxation's first steps, and DFT finished it. No distortion of lower symmetry was looked for, except any that an order of spins or orbitals brings, so the crystal may be unstable against one.", "The hull is built from a list of measured and predicted phases of these elements, in the same method. Most of those were relaxed by a learned potential and then loosely by DFT, which in a few left the potential's cell as it was.", "A label such as Eu1 counts that element's sites, in the structure's order.", "Our list of phases has no other structure of this formula, so none was compared.", "r²SCAN can make the volume of a compound of divalent Eu 5% too small.", "r²SCAN can choose the wrong magnetic order, or give one to a crystal that really has none."], "structure": {"cell": {"a": 6.849, "b": 7.361, "c": 7.057, "beta": 104.78}, "sites": [["Eu", "2e", 0, 0.0421, 0.25], ["Eu", "4g", 0.234, 0.3981, 0.9477], ["P", "2f", 0.5, 0.1342, 0.25], ["P", "4g", 0.3249, 0.207, 0.5756], ["N", "2f", 0.5, 0.6991, 0.25], ["N", "4g", 0.1071, 0.2831, 0.5715], ["N", "4g", 0.3263, 0.016, 0.098], ["N", "4g", 0.3802, 0.2702, 0.3662]], "relaxed_in": "r²SCAN", "before_relaxation": {"source": "a guess, made by putting other elements into another crystal's structure, and relaxing or resizing it with learned potentials", "space_group": "P2/c", "cell": {"a": 6.811, "b": 7.372, "c": 7.076, "beta": 104.55}, "sites": [["Eu", "2e", 0, 0.0453, 0.25], ["Eu", "4g", 0.2335, 0.4, 0.946], ["P", "2f", 0.5, 0.1333, 0.25], ["P", "4g", 0.3255, 0.206, 0.5768], ["N", "2f", 0.5, 0.7, 0.25], ["N", "4g", 0.1068, 0.2829, 0.5725], ["N", "4g", 0.3257, 0.0159, 0.0997], ["N", "4g", 0.3814, 0.2682, 0.368]]}}, "values": {"formation_energy_eV_per_atom": -1.151, "energy_above_hull_meV_per_atom": 0, "cohesive_energy_eV_per_atom": 5.01, "band_gap_eV": 0.52, "gap_is_direct": false, "least_direct_gap_eV": 0.59, "density_g_per_cm3": 6.24, "volume_Å3_per_atom": 13.23, "magnetic_order": "ferromagnetic", "kind_of_order_is_decided_in_this_method": true, "net_moment_μB_per_formula_unit": 21.0, "dimensions_of_bonding": 3, "is_polar": false, "nearest_neighbours_Å": {"P–N": 1.59, "Eu–N": 2.46}, "neighbours": {"Eu1": "10 N at 2.72 to 3.03 Å, 4 P (2 at 3.02 and 2 at 3.35 Å) and 2 Eu at 3.58 Å [2 more P at 3.49 Å]", "Eu2": "8 N at 2.46 to 3.02 Å [1 more N at 3.29 Å]", "P1": "4 N (2 at 1.63 and 2 at 1.64 Å)", "P2": "4 N at 1.59 to 1.68 Å and 2 Eu at 3.02 and 3.06 Å", "N1": "2 P at 1.64 Å (130° apart) and 2 Eu at 2.66 Å", "N2": "1 P at 1.59 Å and 5 Eu at 2.46 to 2.89 Å", "N3": "2 P at 1.63 and 1.65 Å (125° apart) and 3 Eu (1 at 2.72, 1 at 2.90 and 1 at 3.02 Å)", "N4": "2 P at 1.64 and 1.68 Å (122° apart) and 4 Eu at 2.75 to 3.03 Å"}, "lowest_mixture_of_other_formulas": [{"formula": "EuP2N4", "space_group": "Ama2", "share_of_atoms": 0.538, "formation_energy_eV_per_atom": -1.012, "structure_is_from": "our own calculations"}, {"formula": "Eu2PN3", "space_group": "Cmce", "share_of_atoms": 0.462, "formation_energy_eV_per_atom": -1.24, "structure_is_by_analogy": true}], "energy_above_that_mixture_meV_per_atom": -34}, "notes_on_the_results": {"notes": ["Through its 10 N, Eu1 shares faces with 6 Eu and 2 P, edges with 2 Eu and 4 P, and corners with 6 Eu and 2 P. Through its 8 N, Eu2 shares faces with 2 Eu and 1 P, edges with 7 Eu and 3 P, and corners with 4 Eu and 4 P. Through its 4 N, P1 shares faces with 2 Eu, edges with 2 Eu, and corners with 4 Eu and 4 P (P–N–P 122 to 125°). Through its 4 N, P2 shares a face with 1 Eu, edges with 4 Eu, and corners with 3 Eu and 3 P (P–N–P 122 to 130°).", "The formation energy is relative to distorted bcc Eu (antiferromagnetic in r²SCAN), black P (measured enthalpies usually start from red P or else from white P, which lies higher) and N₂ molecules.", "The relaxed crystal is itself among the listed phases, one built by analogy with a form of Sr₃P₃N₇.", "The band gap is indirect, from a point near k = (0.01, 0, 0.28) to the zone-boundary point k = (0.5, 0.5, 0). Both edges of the gap belong to the majority spin. The least direct gap within one spin lies at the zone-boundary point k = (0.5, 0.5, 0). r²SCAN puts europium's filled 4f states too high, so the real gap may be much wider than r²SCAN's. Here k is in the reciprocal axes of the conventional cell."]}, "run_times": {"relaxation_and_ground_state": ["The learned potential PET-OMat, first guess at the structure, which DFT may not use (26 atoms): 17 s on 4 vCPUs (AMD EPYC).", "r²SCAN single point, 33 runs (spin-polarised): from 7 s (26 atoms, 36 k-points, light settings) to 76 s (52 atoms, 64 k-points) on 16 vCPUs, summing to 11 min.", "r²SCAN relaxation (26 atoms, 60 k-points, spin-polarised, 6 steps): 65 s on 16 vCPUs (Intel Xeon).", "r²SCAN single point with band energies, 2 runs (26 atoms, 128 k-points, spin-polarised): 48 s (bands at 42 k-points) and 3.2 min (bands at 107 k-points) on 16 vCPUs (Intel Xeon).", "Together these used 4.4 vCPU-hours."]}}